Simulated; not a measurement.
{"material": "P6₃/mcm Zr₅Al₃C(10-10) on P2₁/c Ca₃WO₆(010)", "family": "metals on semiconductors and insulators", "design": {"substrate": "Ca3WO6", "film": "Zr5Al3C", "fit": 1}, "method": "One abrupt interface between two stoichiometric slabs in vacuum, at 0 K, with the film strained to the substrate. Indices are on the axes of each space group's standard setting. Each crystal was relaxed beforehand in r²SCAN+rVV10 in VASP. The learned potential PET-MAD ranked its faces and endings, and with D3 chose the arrangement, and but for magnetic metals and some other magnets set the film's thinning and inner displacements and each slab's far face, which DFT holds as they are. r²SCAN+rVV10 in our DFT code (PAW, 480 eV, dipole correction) relaxed up to 6 Å on each side of the interface, and the same atoms of each slab alone, for up to three pairs of endings. The values are those of the pair with the highest work of separation less the cost of its two cuts, which is the potential's less what the bare slabs gain in DFT. Band edges are those of the unstrained bulk crystals in HSE06, plus any spin–orbit shift from r²SCAN in VASP, lined up by the atoms' potentials in each slab's middle, and followed to the interface along any field there.", "check_against_measurements": {"summary": "The barriers were compared with published measurements on 249 pairs, whatever face was measured and with a pair's two barriers related by its measured gap, and were 0.45 eV off for electrons and 0.53 for holes (root mean square), with the largest misses on wide gaps. Their differences between two substrates under one metal beat predicting none, though for electrons only narrowly without the gaps of over 5 eV, but those between two metals on one substrate didn't: they were 0.44 eV off against 0.38, though 70% of those measured at 0.2 eV or more had the right sign. The works were compared with those of 62 pairs, mostly from liquid drops on ceramics or glass and then raised by 28% (the median by which the solid metals' calculated surface energies exceed their liquids' measured surface tensions), and were 0.76 J/m² too high on average, most of all on nitrides, SiC and diamond, and their differences were worse than predicting none (1.04 against 0.54 J/m²). The dipole is unchecked. Where two metals' barriers were calculated to differ by 0.65 eV or more, the measured difference was typically a third of that, so a ranking of metals is the calculation's, and may not hold in real contacts. The 25 electron barriers that were calculated at 0.6 eV or less, with 1.5 eV or more for holes, were 0.5 eV too low on average. About a fifth of the library was added after this comparison: most of its magnets, ordered alloys and semimetals, every crystal of over 24 atoms, and those with Pr, Nd or a noble gas. Eleven electron barriers with those metals, seven of them Cr's, were then 0.77 eV off, or 0.43 without Cr on BN, which was 2.2 eV too low. Three more were stopped unfinished.", "properties": {"electron barrier": {"bar": "missed, with an error in a change of substrate of 0.63 eV, against a bar of 0.40 and 1.31 for predicting no change", "least_change_taken_as_resolved": "0.65 eV"}, "hole barrier": {"bar": "missed, with an error in a change of substrate of 0.80 eV, against a bar of 0.40 and 1.71 for predicting no change", "least_change_taken_as_resolved": "0.8 eV"}}, "failed": {"a barrier's change between two metals on one substrate": "an error of 0.44 eV, against a bar of 0.40 and 0.38 for predicting no change", "work of separation": "an error in a change of 1.04 J/m², against a bar of 0.45 and 0.54 for predicting no change"}}, "known_limit": "Against measurements of liquid metals on crystals with a gap, this method's works of separation did worse than predicting no change. They are those of ideal, clean faces, and can be many times the measured ones, above all on diamond, SiC and nitrides.", "warnings": ["Nothing tests how far the two crystals would react in time, or whether this interface could be grown. Other faces, endings or oxygen contents can give very different values."], "substrate": {"formula": "Ca3WO6", "space_group": "P2_1/c", "lattice_lengths_A": [5.518, 5.811, 9.664], "face": "(010)", "cells_in_the_ending": 1, "outer_planes_before_relaxing": "O₂, CaO at 1.0 Å, CaW at 1.3 Å, CaO at 1.6 Å", "on_the_relaxed_bare_face": "each element's outermost atom lies at a depth of 0.0 Å for O, 0.7 Å for Ca and 1.2 Å for W", "hse06_gap_eV": 4.62, "r2scan_rvv10_gap_without_spin_orbit_coupling_eV": 3.63, "spin_orbit_coupling_included": true, "bare_ionisation_energy_eV": 7.36, "bare_electron_affinity_eV": 2.74}, "film": {"formula": "Zr5Al3C", "space_group": "P6_3/mcm", "lattice_lengths_A": [8.297, 8.297, 5.617], "face": "(10-10)", "cells_in_the_ending": 1, "outer_planes_before_relaxing": "Al₂, Zr₂ at 0.5 Å, Zr₂ at 1.3 Å, Zr₂Al₂C₂ at 2.9 Å", "on_the_relaxed_bare_face": "each element's outermost atom lies at a depth of 0.0 Å for Al, 0.4 Å for Zr and 3.0 Å for C", "note": "The lattice lengths are the unstrained crystal's, and the bare levels the strained film's.", "bare_work_function_eV": 4.59}, "fit": "1 cell of Zr₅Al₃C(10-10) on 1 of Ca₃WO₆(010), with [0001] along [100], in 44.0 Å² and 106 atoms; the film is strained by −1.7% and −4.0% in the plane and +1.9% along its normal", "values": {"electron_barrier_eV": 0.58, "hole_barrier_eV": 4.04, "work_of_separation_J_per_m2": 2.08, "shortest_distance_across_A": 1.76, "interface_dipole_eV": 1.27}, "standard_errors": {}, "definitions": {"electron_barrier_eV": "The substrate's conduction edge less the Fermi level.", "hole_barrier_eV": "The Fermi level less the substrate's valence edge.", "work_of_separation_J_per_m2": "The energy to part the interface into two relaxed slabs, with the film still strained.", "shortest_distance_across_A": "The shortest distance between an atom of the substrate and one of the film.", "interface_dipole_eV": "How far joining raises the film's levels against the substrate's, from where a common vacuum level puts them."}, "search": ["the learned potential PET-MAD, with D3's dispersion, relaxed 32 placings of 2 pairs of endings, and has a work of separation of 2.37 J/m² for this one", "Ca₃WO₆ ends, before relaxing and in one cell of its face, in O₂, CaO at 1.0 Å, CaW at 1.3 Å, CaO at 1.6 Å", "Zr₅Al₃C ends, before relaxing and in one cell of its face, in Al₂, Zr₂ at 0.5 Å, Zr₂ at 1.3 Å, Zr₂Al₂C₂ at 2.9 Å"], "other_endings": ["in the same DFT with Ca₃WO₆ ending in O, O at 0.6 Å, CaO at 1.3 Å, CaW at 1.6 Å (the cut goes through a plane of O₂, and leaves it partly filled, with O), which ranks 0.11 J/m² behind: electron barrier 0.28 eV, hole barrier 4.34 eV, dipole +1.51 eV and work of separation 2.01 J/m², with a bare ionisation energy of 7.42 eV for Ca₃WO₆ and Al–O nearest across (its joined cell's furthest atom, of Zr, moved 0.34 Å; less sure, for charge in r²SCAN's own bands)"], "bonding": "shortest distance across 1.76 Å (Al–O, the film's atom first); contacts within 1.17 times their covalent radii and 0.7 Å of both atoms' shortest: Al–O 2.3 per nm² at 1.76 Å, Zr–O 13.6 per nm² at 2.30–2.45 Å, Al–W 2.3 per nm² at 2.70 Å, Zr–W 2.3 per nm² at 2.96 Å, Al–Ca 2.3 per nm² at 3.08 Å, Zr–Ca 4.5 per nm² at 3.72–3.76 Å", "structure": {"cell_A": [[5.518, 0.0, 0.0], [-0.049, 7.967, 0.0], [0.0, 0.0, 48.0]], "symbols": "O O Ca O Ca W O Ca O O O O Ca O Ca W O Ca O O O O Ca O Ca W O Ca O O O O Ca O Ca W O Ca O O O O Ca O Ca W O Ca O O O O Ca O Ca W O Ca O O O O Ca O Ca W O Ca O O Al Al Zr Zr Zr Zr Zr Zr Al Al C C Zr Zr Zr Zr Al Al Al Al Zr Zr Zr Zr Zr Zr Al Al C C Zr Zr Zr Zr Al Al", "substrate_atoms": 70, "positions_from_the_learned_potential_A": [[0.61, 3.94, 7.09], [1.23, 0.2, 7.17], [0.15, 5.95, 7.81], [3.31, 1.77, 7.62], [2.67, 3.96, 7.76], [2.68, 0.15, 8.27], [2.41, 6.21, 8.25], [-0.0, 2.08, 8.08], [4.42, 7.69, 8.8], [4.51, 4.57, 9.36], [1.94, 0.57, 9.85], [1.61, 3.69, 9.88], [2.81, 5.79, 10.6], [4.9, 2.21, 10.5], [5.45, 0.04, 10.89], [-0.0, 3.99, 10.85], [0.58, 5.82, 11.17], [2.71, 2.2, 11.32], [3.95, 4.34, 11.96], [3.63, 7.4, 12.2], [0.9, 3.42, 12.5], [1.19, 0.4, 12.79], [5.39, 6.02, 13.46], [3.39, 1.79, 13.49], [2.73, 3.98, 13.8], [2.76, 0.0, 13.8], [2.08, 6.17, 14.11], [0.08, 1.94, 14.15], [4.28, 7.56, 14.82], [4.57, 4.55, 15.1], [1.84, 0.57, 15.41], [1.55, 3.58, 15.69], [2.81, 5.93, 16.36], [4.87, 2.19, 16.4], [0.0, 0.0, 16.71], [-0.02, 3.98, 16.71], [0.6, 5.78, 17.02], [2.65, 2.04, 17.06], [3.92, 4.39, 17.72], [3.63, 7.4, 18.01], [0.9, 3.42, 18.31], [1.19, 0.4, 18.6], [5.39, 6.02, 19.27], [3.39, 1.79, 19.3], [2.73, 3.98, 19.61], [2.76, 0.0, 19.61], [2.08, 6.17, 19.93], [0.08, 1.94, 19.96], [4.28, 7.56, 20.63], [4.57, 4.55, 20.92], [1.86, 0.58, 21.24], [1.54, 3.56, 21.5], [2.86, 5.96, 22.14], [4.89, 2.19, 22.29], [0.04, 0.02, 22.45], [-0.02, 4.01, 22.5], [0.64, 5.81, 22.7], [2.64, 2.1, 22.86], [3.95, 4.43, 23.58], [3.7, 7.34, 23.88], [0.94, 3.55, 24.17], [1.25, 0.34, 24.38], [5.46, 6.12, 24.82], [3.3, 1.87, 25.11], [2.72, 4.11, 25.58], [2.84, 0.07, 25.45], [1.94, 6.31, 26.05], [0.03, 1.87, 25.54], [4.57, 7.77, 26.43], [4.55, 5.2, 26.62], [1.94, 5.11, 40.91], [4.72, 0.19, 40.91], [3.35, 2.66, 40.43], [0.57, 2.65, 40.39], [4.7, 5.69, 39.53], [1.93, 7.57, 39.53], [1.94, 4.82, 37.95], [4.74, 0.49, 37.95], [1.98, 1.92, 37.98], [4.69, 3.39, 37.97], [3.31, 6.64, 37.93], [0.55, 6.63, 37.93], [1.93, 7.57, 36.31], [4.69, 5.71, 36.31], [3.33, 2.66, 35.53], [0.58, 2.65, 35.54], [4.73, 0.24, 35.04], [1.93, 5.06, 35.03], [1.96, 1.08, 33.58], [4.71, 4.22, 33.58], [3.31, 6.64, 33.09], [0.55, 6.64, 33.08], [4.73, 1.69, 32.33], [1.95, 3.61, 32.34], [1.97, 0.84, 30.7], [4.7, 4.49, 30.74], [1.91, 5.96, 30.52], [4.7, 7.32, 30.52], [3.35, 2.65, 30.77], [0.58, 2.66, 30.75], [1.98, 3.57, 29.21], [4.73, 1.72, 29.17], [3.31, 6.62, 27.96], [0.54, 6.74, 27.84], [4.89, 4.12, 27.98], [2.02, 1.19, 27.88]], "relaxed_positions_A": [[0.61, 3.94, 7.09], [1.23, 0.2, 7.17], [0.15, 5.95, 7.81], [3.31, 1.77, 7.62], [2.67, 3.96, 7.76], [2.68, 0.15, 8.27], [2.41, 6.21, 8.25], [-0.0, 2.08, 8.08], [4.42, 7.69, 8.8], [4.51, 4.57, 9.36], [1.94, 0.57, 9.85], [1.61, 3.69, 9.88], [2.81, 5.79, 10.6], [4.9, 2.21, 10.5], [5.45, 0.04, 10.89], [-0.0, 3.99, 10.85], [0.58, 5.82, 11.17], [2.71, 2.2, 11.32], [3.95, 4.34, 11.96], [3.63, 7.4, 12.2], [0.9, 3.42, 12.5], [1.19, 0.4, 12.79], [5.39, 6.02, 13.46], [3.39, 1.79, 13.49], [2.73, 3.98, 13.8], [2.76, 0.0, 13.8], [2.08, 6.17, 14.11], [0.08, 1.94, 14.15], [4.28, 7.56, 14.82], [4.57, 4.55, 15.1], [1.84, 0.57, 15.41], [1.55, 3.58, 15.69], [2.81, 5.93, 16.36], [4.87, 2.19, 16.4], [0.0, 0.0, 16.71], [-0.02, 3.98, 16.71], [0.6, 5.78, 17.02], [2.65, 2.04, 17.06], [3.92, 4.39, 17.72], [3.63, 7.4, 18.01], [0.9, 3.42, 18.31], [1.19, 0.4, 18.6], [5.39, 6.02, 19.27], [3.39, 1.79, 19.3], [2.73, 3.98, 19.61], [2.76, 0.0, 19.61], [2.08, 6.17, 19.93], [0.08, 1.94, 19.96], [4.28, 7.56, 20.63], [4.57, 4.55, 20.92], [1.84, 0.59, 21.2], [1.54, 3.53, 21.49], [2.87, 5.98, 22.18], [4.88, 2.2, 22.27], [0.03, 0.02, 22.46], [-0.01, 4.0, 22.51], [0.65, 5.8, 22.7], [2.65, 2.03, 22.9], [3.97, 4.44, 23.59], [3.7, 7.41, 23.84], [0.96, 3.53, 24.14], [1.28, 0.36, 24.32], [5.42, 6.17, 24.82], [3.38, 1.89, 25.1], [2.73, 4.09, 25.57], [2.84, 0.11, 25.53], [1.94, 6.34, 26.04], [0.07, 1.82, 25.5], [4.56, 7.74, 26.49], [4.55, 5.18, 26.63], [1.93, 5.06, 40.92], [4.71, 0.14, 40.91], [3.34, 2.61, 40.43], [0.56, 2.6, 40.39], [4.68, 5.64, 39.53], [1.92, 7.52, 39.53], [1.92, 4.77, 37.95], [4.73, 0.44, 37.95], [1.97, 1.87, 37.98], [4.68, 3.34, 37.97], [3.3, 6.59, 37.93], [0.54, 6.58, 37.93], [1.92, 7.52, 36.31], [4.68, 5.66, 36.31], [3.32, 2.61, 35.53], [0.57, 2.6, 35.54], [4.72, 0.19, 35.04], [1.92, 5.02, 35.04], [1.95, 1.03, 33.58], [4.7, 4.17, 33.58], [3.3, 6.59, 33.09], [0.54, 6.59, 33.08], [4.72, 1.65, 32.32], [1.93, 3.55, 32.32], [1.95, 0.78, 30.7], [4.68, 4.43, 30.72], [1.9, 5.9, 30.57], [4.69, 7.27, 30.56], [3.34, 2.6, 30.74], [0.56, 2.6, 30.7], [1.97, 3.54, 29.17], [4.68, 1.65, 29.14], [3.32, 6.55, 28.01], [0.56, 6.64, 27.87], [4.91, 4.04, 27.92], [1.94, 1.16, 27.85]], "largest_force_eV_per_A": 0.055}, "run_times": ["structure search with the learned potential PET-MAD and D3 (106 atoms): 271 s on 16 vCPUs (AMD EPYC).", "r²SCAN+rVV10 potentials and edges of a bulk crystal in our DFT code (20 atoms): 10 s on 16 vCPUs (Intel Xeon).", "HSE06 band edges of a bulk crystal in our DFT code (20 atoms): 14 s on 60 vCPUs (Intel Xeon).", "r²SCAN+rVV10 relaxation of a slab in our DFT code, 5 runs (36 to 106 atoms): 75 to 444 s each on 16 vCPUs (AMD EPYC, Intel Xeon).", "r²SCAN+rVV10 single point of a slab in our DFT code, 5 runs (36 to 106 atoms): 27 to 309 s each on 16 vCPUs (AMD EPYC, Intel Xeon)."]}